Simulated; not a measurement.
{"property": "how strain changes a point defect's energies", "host": "SiGe ordered as zinc blende", "formula": "SiGe", "defect": "Cu on a site of Si", "symbol": "Cu_Si", "method": "Plane-wave PAW DFT, in a supercell of 256 sites with one k-point away from Γ, Gaussian smearing of 0.01 eV and no symmetry, at 0 K and without vibrations, dispersion or spin–orbit coupling. Each charge starts from its own lowest site, structure and spin, which a search of many sites, rebonded shapes and random moves had found in r²SCAN and HSE06, without strain. Other low shapes or spins were tried again here, and any that came lower was taken. HSE06 relaxed the atoms to 0.005 eV/Å without strain, and to 0.01 at each strain of the series. DD-r²SCAN and r²SCAN each moved the atoms again, without strain. Each method has its own lattice and elastic constants, and its cutoff's middle is 390 eV in HSE06, 450 eV in DD-r²SCAN and 450 eV in r²SCAN. DD-r²SCAN is a dielectric-dependent global hybrid on r²SCAN, whose 7.7% of exact exchange is the inverse of r²SCAN's optical permittivity. G₀W₀ gives only the slope of the host's gap, on r²SCAN's orbitals and lattice and among 6×6×6 k-points. Each relaxed cell was searched for lower electronic states, with an open shell's net spin held. A strained one starts from the unstrained structure and magnetic order, so another form may come lower under strain. Dipoles come from the stress less the perfect supercell's, averaged over the defect's own symmetry. Charged formation energies have Kumagai and Oba's correction, with r²SCAN's static permittivity and its slope in the strain. Their dipoles take the band edge's own slope, in place of the program's estimated offset.", "known_error": "Against measurements, and as a share of their mean size, HSE06 missed the volumes of 12 dopants in Si, Ge, GaAs and diamond by 20% on average, the pressure shifts of 16 levels in Si, Ge, GaAs and InP by 19%, and the traceless dipoles of 6 defects in Si and diamond by 26%, with every clear sign right. Most of those levels' shifts are largely the band's own. No other host was checked, and so no oxide or nitride.", "definitions": "Strain and stress are positive in tension. The conventional cell's a lies along x and its b in the plane of x and y, and tensors are listed as xx, yy, zz, yz, xz and xy. The elastic dipole is minus the formation energy's slope in the strain, with the atoms' chemical potentials fixed. The relaxation volume is that energy's slope in the pressure, where 1 Å³ is 6.24 meV/GPa. It's the crystal's change of volume at a fixed number of sites. An atom's listed neighbours are only its nearest, and may leave out bonds that are over about a tenth longer. A charged defect's values depend on where its electrons go, and have the Fermi level tied to the valence band's top unless they name the conduction band. Where a strain splits either edge, dipoles and slopes take its mean, while the series takes the highest valence state and the lowest conduction one. Under biaxial strain the crystal is a film on the named plane with a free face, and under uniaxial stress a bar along the named direction with free sides, both by linear elasticity. Slopes are for the printed orientation under each equivalent plane or direction. The series takes at each sign the one that lowers the energy most, as if the defect could turn. Each charge is oriented and turned by itself, so the difference of two charges' printed slopes needn't be a level's.", "notes": ["At the charge 0: The search's lowest state in HSE06 had three unpaired electrons. A distorted one with a single unpaired electron was chosen by hand instead, as the likelier real state, so it needn't be HSE06's lowest.", "At the charge -1: Another spin lay close in the search, so the spin is uncertain.", "By the search it can also take the charge -3, at which it wasn't strained.", "At a biaxial strain of -1% in HSE06, the charge 0 may have changed its form, as its energy is 47 meV lower than the stresses account for.", "At a biaxial strain of +1% in HSE06, the charge 0 may have changed its form, as its energy is 37 meV lower than the stresses account for.", "At a uniaxial strain of -1% in HSE06, the charge 0 may have changed its form, as its energy is 40 meV lower than the stresses account for.", "At a uniaxial strain of +1% in HSE06, the charge 0 may have changed its form, as its energy is 34 meV lower than the stresses account for.", "At a uniaxial strain of -1% in HSE06, the charge -2 may have changed its form, as its energy is 15 meV lower than the stresses account for."], "host_crystal": {"space_group": "F-43m", "gap_under_pressure_meV_per_GPa": {"G₀W₀": -11.4}}, "states": [{"charge": 0, "net_spin_μB": 1}, {"charge": -1, "net_spin_μB": 0}, {"charge": -2, "net_spin_μB": 1}], "levels": [{"transition": "(0/-1)"}, {"transition": "(-1/-2)"}], "agreement_of_the_methods": "Each of the defect's volumes and slopes has 3 methods. Of the 21 that aren't close to zero, they differ on the sign of 2 (the biaxial slope for the charge 0 on (0 1 0) and the uniaxial slope for the charge 0 on [1 0 -1]), and their range is a median 20% of the largest size. They agree on the order of the charges' volumes.", "run_times": ["r²SCAN relaxation and search for lower states of the perfect supercell, in the DFT code (256 atoms): 131 s on 32 vCPUs (AMD EPYC).", "r²SCAN relaxation, in the DFT code, 5 runs (256 atoms): 133 to 940 s each on 16 vCPUs (AMD EPYC).", "HSE06 relaxation and search for lower states of the perfect supercell, in the DFT code (256 atoms): 55 s on one H200.", "HSE06 relaxation and search for lower states, in the DFT code, 2 runs (256 atoms): 131 to 215 s each on one H100.", "HSE06 relaxations and searches for lower states under strain of the perfect supercell, in the DFT code, 4 runs (256 atoms): 92 to 180 s each on one H200.", "HSE06 relaxations and searches for lower states under strain of the perfect supercell, in the DFT code (256 atoms): 205 s on one H100.", "HSE06 relaxations and searches for lower states under strain, in the DFT code, 3 runs (256 atoms): 495 to 796 s each on one H200.", "HSE06 relaxation and search for lower states, in the DFT code, 3 runs (256 atoms): 104 to 138 s each on one H200.", "HSE06 relaxation, in the DFT code (256 atoms): 24 s on one H100.", "HSE06 relaxation, in the DFT code (256 atoms): 35 s on one H200.", "DD-r²SCAN relaxation and search for lower states of the perfect supercell, in the DFT code (256 atoms): 74 s on one H200.", "DD-r²SCAN relaxation and search for lower states, in the DFT code, 3 runs (256 atoms): 100 to 250 s each on one H200.", "r²SCAN relaxation and search for lower states, in the DFT code, 3 runs (256 atoms): 318 to 1,314 s each on 32 vCPUs (AMD EPYC)."]}